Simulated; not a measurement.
{"material": "P6₃/mmc Sr(0001) on Fm-3m MgO(100)", "family": "metals on semiconductors and insulators", "design": {"substrate": "MgO", "film": "Sr", "fit": 1}, "method": "One abrupt interface between two stoichiometric slabs in vacuum, at 0 K, with the film strained to the substrate. The bulk runs that line the slabs up are on that build too, but HSE06's edges are from an earlier one, and keep the places that they have there against the middle of r²SCAN+rVV10's gap. Indices are on the axes of each space group's standard setting. Each crystal was relaxed beforehand in r²SCAN+rVV10 in VASP. The learned potential PET-MAD ranked its faces and endings, and with D3 chose the arrangement, and but for magnetic metals and some other magnets set the film's thinning and inner displacements and each slab's far face, which DFT holds as they are. On earlier builds of our DFT code (PAW, 480 eV, dipole correction), r²SCAN+rVV10 first relaxed up to 6 Å on each side of the interface, and the same atoms of each slab alone, for up to three pairs of endings. The values are those of the pair with the highest work of separation less the cost of its two cuts, which is the potential's less what the bare slabs gain in DFT. Band edges are those of the unstrained bulk crystals in HSE06, plus any spin–orbit shift, lined up by the atoms' potentials in each slab's middle, and followed to the interface along any field there.", "check_against_measurements": {"summary": "The barriers were compared with published measurements on 249 pairs, whatever face was measured and with a pair's two barriers related by its measured gap, and were 0.45 eV off for electrons and 0.53 for holes (root mean square), with the largest misses on wide gaps. Their differences between two substrates under one metal beat predicting none, though for electrons only narrowly without the gaps of over 5 eV, but those between two metals on one substrate didn't: they were 0.44 eV off against 0.38, though 70% of those measured at 0.2 eV or more had the right sign. The works were compared with those of 62 pairs, mostly from liquid drops on ceramics or glass and then raised by 28% (the median by which the solid metals' calculated surface energies exceed their liquids' measured surface tensions), and were 0.76 J/m² too high on average, most of all on nitrides, SiC and diamond, and their differences were worse than predicting none (1.04 against 0.54 J/m²). The dipole is unchecked. Where two metals' barriers were calculated to differ by 0.65 eV or more, the measured difference was typically a third of that, so a ranking of metals is the calculation's, and may not hold in real contacts. The 25 electron barriers that were calculated at 0.6 eV or less, with 1.5 eV or more for holes, were 0.5 eV too low on average. About a fifth of the library was added after this comparison: most of its magnets, ordered alloys and semimetals, every crystal of over 24 atoms, and those with Pr, Nd or a noble gas. Eleven electron barriers with those metals, seven of them Cr's, were then 0.77 eV off, or 0.43 without Cr on BN, which was 2.2 eV too low. Three more were stopped unfinished.", "properties": {"electron barrier": {"bar": "missed, with an error in a change of substrate of 0.63 eV, against a bar of 0.40 and 1.31 for predicting no change", "least_change_taken_as_resolved": "0.65 eV"}, "hole barrier": {"bar": "missed, with an error in a change of substrate of 0.80 eV, against a bar of 0.40 and 1.71 for predicting no change", "least_change_taken_as_resolved": "0.8 eV"}}, "failed": {"a barrier's change between two metals on one substrate": "an error of 0.44 eV, against a bar of 0.40 and 0.38 for predicting no change", "work of separation": "an error in a change of 1.04 J/m², against a bar of 0.45 and 0.54 for predicting no change"}}, "known_limit": "Against measurements of liquid metals on crystals with a gap, this method's works of separation did worse than predicting no change. They are those of ideal, clean faces, and can be many times the measured ones, above all on diamond, SiC and nitrides. Our DFT code often warns that a k-mesh, which is shifted off Γ, lacks the crystal's symmetry. For 107 bulk crystals with that warning, the HSE06 gaps were within 0.1 eV of VASP's. Its effect on the slabs is untested.", "warnings": ["Nothing tests how far the two crystals would react in time, or whether this interface could be grown. Other faces, endings or oxygen contents can give very different values."], "caution": "Some of these results are doubtful; see the notes after them.", "substrate": {"formula": "MgO", "space_group": "Fm-3m", "lattice_lengths_A": [4.185, 4.185, 4.185], "face": "(100)", "cells_in_the_ending": 1, "outer_planes_before_relaxing": "MgO, MgO at 2.1 Å", "on_the_relaxed_bare_face": "each element's outermost atom lies at a depth of 0.0 Å for O and 0.0 Å for Mg", "hse06_gap_eV": 6.69, "r2scan_rvv10_gap_without_spin_orbit_coupling_eV": 5.79, "spin_orbit_coupling_included": false, "bare_ionisation_energy_eV": 6.28, "bare_electron_affinity_eV": -0.41}, "film": {"formula": "Sr", "space_group": "P6_3/mmc", "lattice_lengths_A": [4.275, 4.275, 7.102], "face": "(0001)", "cells_in_the_ending": 1, "outer_planes_before_relaxing": "Sr, Sr at 3.6 Å", "note": "The lattice lengths are the unstrained crystal's, and the bare levels the strained film's.", "bare_work_function_eV": 2.82}, "fit": "5 cells of Sr(0001) on 9 of MgO(100), with [11-20] along [001], in 78.8 Å² and 182 atoms; the film is strained by +1.7% and −2.1% in the plane and +0.1% along its normal", "values": {"electron_barrier_eV": 2.27, "hole_barrier_eV": 4.42, "work_of_separation_J_per_m2": 0.32, "shortest_distance_across_A": 2.92, "interface_dipole_eV": 0.96}, "standard_errors": {}, "definitions": {"electron_barrier_eV": "The substrate's conduction edge less the Fermi level.", "hole_barrier_eV": "The Fermi level less the substrate's valence edge.", "work_of_separation_J_per_m2": "The energy to part the interface into two relaxed slabs, with the film still strained.", "shortest_distance_across_A": "The shortest distance between an atom of the substrate and one of the film.", "interface_dipole_eV": "How far joining raises the film's levels against the substrate's, from where a common vacuum level puts them."}, "search": ["the learned potential PET-MAD, with D3's dispersion, relaxed 32 placings, and has a work of separation of 0.23 J/m² for this one", "MgO ends, before relaxing and in one cell of its face, in MgO, MgO at 2.1 Å", "Sr ends, before relaxing and in one cell of its face, in Sr, Sr at 3.6 Å"], "other_endings": [], "bonding": "shortest distance across 2.92 Å (Sr–O, the film's atom first); contacts within 1.17 times their covalent radii and 0.7 Å of both atoms' shortest: Sr–O 1.3 per nm² at 2.92 Å, Sr–Mg 5.1 per nm² at 3.68 Å", "structure": {"cell_A": [[2.959, 2.959, 0.0], [-14.795, 11.836, 0.0], [0.0, 0.0, 44.8]], "symbols": "Mg O Mg O Mg O Mg O Mg O Mg O Mg O Mg O Mg O Mg O Mg O Mg O Mg O Mg O Mg O Mg O Mg O Mg O Mg O Mg O Mg O Mg O Mg O Mg O Mg O Mg O Mg O Mg O Mg O Mg O Mg O Mg O Mg O Mg O Mg O Mg O Mg O Mg O Mg O Mg O Mg O Mg O Mg O Mg O Mg O Mg O Mg O Mg O Mg O Mg O Mg O Mg O Mg O Mg O Mg O Mg O Mg O Mg O Mg O Mg O Mg O Mg O Mg O Mg O Mg O Mg O Mg O Mg O Mg O Mg O Mg O Mg O Mg O Mg O Mg O Mg O Mg O Mg O Mg O Mg O Mg O Sr Sr Sr Sr Sr Sr Sr Sr Sr Sr Sr Sr Sr Sr Sr Sr Sr Sr Sr Sr", "substrate_atoms": 162, "positions_from_the_learned_potential_A": [[-11.84, 11.84, 7.09], [-10.36, 13.32, 7.08], [-10.36, 13.32, 9.18], [-11.84, 11.84, 9.2], [-11.84, 11.84, 11.28], [-10.36, 13.32, 11.29], [-10.36, 13.32, 13.38], [0.0, 0.0, 13.38], [-11.84, 11.84, 15.47], [-10.36, 13.32, 15.47], [-10.36, 13.32, 17.56], [-8.88, 11.84, 17.56], [-11.84, 11.84, 19.65], [-10.36, 13.32, 19.66], [-10.36, 13.32, 21.75], [-11.84, 11.84, 21.75], [-11.82, 11.82, 23.9], [-10.34, 13.3, 23.86], [-8.88, 8.88, 7.09], [-7.4, 10.36, 7.08], [-7.4, 10.36, 9.18], [-8.88, 8.88, 9.2], [-8.88, 8.88, 11.28], [-7.4, 10.36, 11.29], [-7.4, 10.36, 13.38], [-8.88, 11.84, 13.38], [-8.88, 8.88, 15.47], [-7.4, 10.36, 15.47], [-7.4, 10.36, 17.56], [-5.92, 8.88, 17.56], [-8.87, 8.87, 19.65], [-7.39, 10.35, 19.65], [-7.38, 10.35, 21.73], [-8.87, 8.87, 21.73], [-8.89, 8.89, 23.8], [-7.4, 10.37, 23.83], [-8.88, 11.84, 7.09], [-10.36, 10.36, 7.08], [-10.36, 10.36, 9.18], [-8.88, 11.84, 9.2], [-8.88, 11.84, 11.28], [-10.36, 10.36, 11.29], [-10.36, 10.36, 13.38], [-11.84, 11.84, 13.38], [-8.88, 11.84, 15.47], [-10.36, 10.36, 15.47], [-10.36, 10.36, 17.56], [-8.88, 8.88, 17.56], [-8.88, 11.84, 19.65], [-10.36, 10.36, 19.65], [-10.36, 10.36, 21.73], [-8.87, 11.84, 21.72], [-8.87, 11.83, 23.79], [-10.35, 10.35, 23.83], [-5.92, 5.92, 7.09], [-4.44, 7.4, 7.08], [-4.44, 7.4, 9.18], [-5.92, 5.92, 9.2], [-5.92, 5.92, 11.28], [-4.44, 7.4, 11.29], [-4.44, 7.4, 13.38], [-5.92, 8.88, 13.38], [-5.92, 5.92, 15.47], [-4.44, 7.4, 15.47], [-4.44, 7.4, 17.56], [-2.96, 5.92, 17.56], [-5.92, 5.92, 19.66], [-4.44, 7.4, 19.66], [-4.44, 7.4, 21.77], [-5.92, 5.92, 21.77], [-5.91, 5.91, 23.93], [-4.41, 7.38, 23.92], [-5.92, 8.88, 7.09], [-7.4, 7.4, 7.08], [-7.4, 7.4, 9.18], [-5.92, 8.88, 9.2], [-5.92, 8.88, 11.28], [-7.4, 7.4, 11.29], [-7.4, 7.4, 13.38], [-8.88, 8.88, 13.38], [-5.92, 8.88, 15.47], [-7.4, 7.4, 15.47], [-7.4, 7.4, 17.56], [-5.92, 5.92, 17.56], [-5.91, 8.87, 19.66], [-7.4, 7.4, 19.66], [-7.39, 7.39, 21.77], [-5.91, 8.87, 21.77], [-5.92, 8.88, 23.94], [-7.41, 7.42, 23.91], [-2.96, 2.96, 7.09], [-1.48, 4.44, 7.08], [-1.48, 4.44, 9.18], [-2.96, 2.96, 9.2], [-2.96, 2.96, 11.28], [-1.48, 4.44, 11.29], [-1.48, 4.44, 13.38], [-2.96, 5.92, 13.38], [-2.96, 2.96, 15.47], [-1.48, 4.44, 15.47], [-1.48, 4.44, 17.56], [-0.0, 2.96, 17.56], [-2.96, 2.96, 19.65], [-1.48, 4.44, 19.65], [-1.47, 4.43, 21.72], [-2.96, 2.96, 21.72], [-2.96, 2.96, 23.79], [-1.48, 4.45, 23.83], [-2.96, 5.92, 7.09], [-4.44, 4.44, 7.08], [-4.44, 4.44, 9.18], [-2.96, 5.92, 9.2], [-2.96, 5.92, 11.28], [-4.44, 4.44, 11.29], [-4.44, 4.44, 13.38], [-5.92, 5.92, 13.38], [-2.96, 5.92, 15.47], [-4.44, 4.44, 15.47], [-4.44, 4.44, 17.56], [-2.96, 2.96, 17.56], [-2.96, 5.92, 19.65], [-4.44, 4.44, 19.65], [-4.45, 4.45, 21.73], [-2.96, 5.92, 21.73], [-2.94, 5.9, 23.8], [-4.42, 4.43, 23.83], [2.96, 2.96, 7.09], [1.48, 1.48, 7.08], [1.48, 1.48, 9.18], [2.96, 2.96, 9.2], [2.96, 2.96, 11.28], [1.48, 1.48, 11.29], [1.48, 1.48, 13.38], [-0.0, 2.96, 13.38], [0.0, 0.0, 15.47], [1.48, 1.48, 15.47], [1.48, 1.48, 17.56], [-11.84, 11.84, 17.56], [-14.79, 11.84, 19.66], [-13.31, 13.32, 19.66], [-13.31, 13.32, 21.77], [-14.79, 11.84, 21.77], [-14.79, 11.84, 23.88], [-13.31, 13.32, 23.95], [-0.0, 2.96, 7.09], [-1.48, 1.48, 7.08], [-1.48, 1.48, 9.18], [-0.0, 2.96, 9.2], [-0.0, 2.96, 11.28], [-1.48, 1.48, 11.29], [-1.48, 1.48, 13.38], [-2.96, 2.96, 13.38], [-0.0, 2.96, 15.47], [-1.48, 1.48, 15.47], [-1.48, 1.48, 17.56], [2.96, 2.96, 17.56], [0.01, 2.95, 19.65], [-1.48, 1.48, 19.66], [-1.47, 1.47, 21.75], [0.01, 2.95, 21.75], [-0.01, 2.98, 23.9], [-1.49, 1.49, 23.86], [-10.99, 13.93, 37.72], [1.37, 1.56, 34.28], [-10.96, 13.89, 30.76], [1.44, 1.49, 27.24], [-9.8, 9.79, 37.72], [-9.28, 12.22, 34.28], [-9.76, 9.73, 30.79], [-9.23, 12.16, 27.44], [-5.66, 8.6, 37.72], [-8.09, 8.07, 34.28], [-5.63, 8.56, 30.74], [-7.98, 7.95, 27.27], [-4.48, 4.46, 37.72], [-3.95, 6.89, 34.28], [-4.45, 4.43, 30.75], [-3.94, 6.87, 27.22], [-0.33, 3.28, 37.72], [-2.77, 2.75, 34.28], [-0.29, 3.23, 30.79], [-2.69, 2.66, 27.44]], "relaxed_positions_A": [[-11.84, 11.84, 7.09], [-10.36, 13.32, 7.08], [-10.36, 13.32, 9.18], [-11.84, 11.84, 9.2], [-11.84, 11.84, 11.28], [-10.36, 13.32, 11.29], [-10.36, 13.32, 13.38], [0.0, 0.0, 13.38], [-11.84, 11.84, 15.47], [-10.36, 13.32, 15.47], [-10.36, 13.32, 17.56], [-8.88, 11.84, 17.56], [-11.84, 11.84, 19.67], [-10.36, 13.32, 19.67], [-10.36, 13.32, 21.78], [-11.85, 11.85, 21.78], [-11.81, 11.81, 23.91], [-10.34, 13.3, 23.87], [-8.88, 8.88, 7.09], [-7.4, 10.36, 7.08], [-7.4, 10.36, 9.18], [-8.88, 8.88, 9.2], [-8.88, 8.88, 11.28], [-7.4, 10.36, 11.29], [-7.4, 10.36, 13.38], [-8.88, 11.84, 13.38], [-8.88, 8.88, 15.47], [-7.4, 10.36, 15.47], [-7.4, 10.36, 17.56], [-5.92, 8.88, 17.56], [-8.87, 8.87, 19.66], [-7.39, 10.35, 19.66], [-7.39, 10.35, 21.76], [-8.87, 8.87, 21.74], [-8.9, 8.9, 23.82], [-7.4, 10.36, 23.84], [-8.88, 11.84, 7.09], [-10.36, 10.36, 7.08], [-10.36, 10.36, 9.18], [-8.88, 11.84, 9.2], [-8.88, 11.84, 11.28], [-10.36, 10.36, 11.29], [-10.36, 10.36, 13.38], [-11.84, 11.84, 13.38], [-8.88, 11.84, 15.47], [-10.36, 10.36, 15.47], [-10.36, 10.36, 17.56], [-8.88, 8.88, 17.56], [-8.88, 11.84, 19.66], [-10.36, 10.36, 19.66], [-10.36, 10.36, 21.75], [-8.88, 11.84, 21.73], [-8.87, 11.83, 23.79], [-10.35, 10.35, 23.83], [-5.92, 5.92, 7.09], [-4.44, 7.4, 7.08], [-4.44, 7.4, 9.18], [-5.92, 5.92, 9.2], [-5.92, 5.92, 11.28], [-4.44, 7.4, 11.29], [-4.44, 7.4, 13.38], [-5.92, 8.88, 13.38], [-5.92, 5.92, 15.47], [-4.44, 7.4, 15.47], [-4.44, 7.4, 17.56], [-2.96, 5.92, 17.56], [-5.92, 5.92, 19.67], [-4.44, 7.4, 19.67], [-4.44, 7.4, 21.79], [-5.93, 5.92, 21.79], [-5.91, 5.91, 23.91], [-4.42, 7.38, 23.96], [-5.92, 8.88, 7.09], [-7.4, 7.4, 7.08], [-7.4, 7.4, 9.18], [-5.92, 8.88, 9.2], [-5.92, 8.88, 11.28], [-7.4, 7.4, 11.29], [-7.4, 7.4, 13.38], [-8.88, 8.88, 13.38], [-5.92, 8.88, 15.47], [-7.4, 7.4, 15.47], [-7.4, 7.4, 17.56], [-5.92, 5.92, 17.56], [-5.91, 8.87, 19.67], [-7.4, 7.4, 19.67], [-7.4, 7.4, 21.79], [-5.91, 8.87, 21.79], [-5.93, 8.88, 23.92], [-7.42, 7.42, 23.94], [-2.96, 2.96, 7.09], [-1.48, 4.44, 7.08], [-1.48, 4.44, 9.18], [-2.96, 2.96, 9.2], [-2.96, 2.96, 11.28], [-1.48, 4.44, 11.29], [-1.48, 4.44, 13.38], [-2.96, 5.92, 13.38], [-2.96, 2.96, 15.47], [-1.48, 4.44, 15.47], [-1.48, 4.44, 17.56], [0.0, 2.96, 17.56], [-2.96, 2.96, 19.66], [-1.48, 4.44, 19.66], [-1.48, 4.44, 21.74], [-2.96, 2.96, 21.73], [-2.97, 2.97, 23.79], [-1.48, 4.44, 23.83], [-2.96, 5.92, 7.09], [-4.44, 4.44, 7.08], [-4.44, 4.44, 9.18], [-2.96, 5.92, 9.2], [-2.96, 5.92, 11.28], [-4.44, 4.44, 11.29], [-4.44, 4.44, 13.38], [-5.92, 5.92, 13.38], [-2.96, 5.92, 15.47], [-4.44, 4.44, 15.47], [-4.44, 4.44, 17.56], [-2.96, 2.96, 17.56], [-2.96, 5.92, 19.66], [-4.44, 4.44, 19.66], [-4.45, 4.45, 21.76], [-2.96, 5.92, 21.75], [-2.94, 5.9, 23.83], [-4.43, 4.43, 23.84], [2.96, 2.96, 7.09], [1.48, 1.48, 7.08], [1.48, 1.48, 9.18], [2.96, 2.96, 9.2], [2.96, 2.96, 11.28], [1.48, 1.48, 11.29], [1.48, 1.48, 13.38], [0.0, 2.96, 13.38], [0.0, 0.0, 15.47], [1.48, 1.48, 15.47], [1.48, 1.48, 17.56], [-11.84, 11.84, 17.56], [-14.8, 11.84, 19.67], [-13.32, 13.32, 19.67], [-13.32, 13.32, 21.79], [-14.8, 11.84, 21.8], [-14.8, 11.84, 23.9], [-13.32, 13.32, 24.08], [-0.0, 2.96, 7.09], [-1.48, 1.48, 7.08], [-1.48, 1.48, 9.18], [-0.0, 2.96, 9.2], [-0.0, 2.96, 11.28], [-1.48, 1.48, 11.29], [-1.48, 1.48, 13.38], [-2.96, 2.96, 13.38], [0.0, 2.96, 15.47], [-1.48, 1.48, 15.47], [-1.48, 1.48, 17.56], [2.96, 2.96, 17.56], [0.0, 2.95, 19.67], [-1.47, 1.47, 19.67], [-1.48, 1.48, 21.78], [0.01, 2.94, 21.77], [-0.03, 2.99, 23.9], [-1.49, 1.49, 23.87], [-10.94, 13.89, 37.61], [1.42, 1.53, 34.17], [-10.96, 13.9, 30.65], [1.43, 1.51, 27.0], [-9.76, 9.75, 37.61], [-9.23, 12.18, 34.17], [-9.74, 9.72, 30.74], [-9.25, 12.18, 27.43], [-5.62, 8.57, 37.61], [-8.05, 8.04, 34.17], [-5.61, 8.55, 30.69], [-7.99, 7.98, 27.27], [-4.43, 4.42, 37.61], [-3.91, 6.85, 34.17], [-4.43, 4.41, 30.69], [-3.95, 6.89, 27.22], [-0.29, 3.24, 37.61], [-2.72, 2.71, 34.17], [-0.27, 3.2, 30.73], [-2.69, 2.67, 27.45]], "largest_force_eV_per_A": 0.077}, "notes_on_the_results": {"warnings": [""]}, "run_times": ["structure search with the learned potential PET-MAD and D3 (182 atoms): 204 s on 16 vCPUs (AMD EPYC).", "r²SCAN+rVV10 potentials and edges of a bulk crystal in our DFT code (2 atoms): 6 s on 16 vCPUs (Intel Xeon).", "HSE06 band edges of a bulk crystal in our DFT code (2 atoms): 4 s on 16 vCPUs (AMD EPYC).", "r²SCAN+rVV10 relaxation of a slab in our DFT code (182 atoms): 2,100 s on 16 vCPUs (AMD EPYC).", "r²SCAN+rVV10 single point of a slab in our DFT code, 2 runs (20 to 182 atoms): 45 to 2,379 s each on 16 vCPUs (AMD EPYC, Intel Xeon).", "r²SCAN+rVV10 relaxation of a slab in our DFT code (162 atoms): 228 s on 16 vCPUs (AMD EPYC).", "r²SCAN+rVV10 single point of a slab in our DFT code (162 atoms): 193 s on 16 vCPUs (Intel Xeon).", "r²SCAN+rVV10 relaxation of a slab in our DFT code (20 atoms): 57 s on 16 vCPUs (AMD EPYC).", "r²SCAN+rVV10 single point of a slab in our DFT code, 3 runs (162 to 182 atoms): 138 to 1,129 s each on 16 vCPUs (AMD EPYC, Intel Xeon).", "r²SCAN+rVV10 single point of a slab in our DFT code (20 atoms): 52 s on 8 vCPUs (Intel Xeon).", "potentials and band edges of a bulk crystal in our DFT code, in r²SCAN+rVV10 (2 atoms): 6 s on 16 vCPUs (AMD EPYC).", "r²SCAN+rVV10 relaxation of a slab in our DFT code (182 atoms): 642 s on 16 vCPUs (Intel Xeon).", "HSE06 band edges of MgO, at listed points and over the zone, in our DFT code (2 atoms): 10 s on 16 vCPUs (Intel Xeon)."]}